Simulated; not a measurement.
{"formula": "Fr2AgScF6", "space_group": "Fm-3m", "property": "Bader charges", "method": {"name": "r²SCAN, with Bader's analysis of the density", "program": "our DFT code", "known_error": "In our tests on over 100 crystals, our DFT code's and VASP's mean charges of an element differed by 0.01 e in the median, and by about 0.3 e at most, in perchlorates, where our DFT code's match a calculation with all the electrons."}, "notes": ["A Bader charge is not an oxidation state: in a salt it's usually smaller, and in an alloy it also counts how the atoms share the space.", "Our own script averages the atoms' charges, and gives any maximum of the density on a bond between two like atoms of a non-metal or metalloid to those atoms.", "The values leave out spin–orbit coupling.", "The remaining notes are on the crystal's structure and ground state.", "Nearly all the compounds of Fr from which the hull is built are copies of like elements' compounds, so a missing competing phase is likelier than usual.", "r²SCAN puts Cu's and Ag's filled d levels too high, so such a compound's gap is typically 1 to 2 eV too narrow, and can close."], "structure": {"cell": {"a": 9.065}, "sites": [["Fr", "8c", 0.25, 0.25, 0.25], ["Ag", "4a", 0, 0, 0], ["Sc", "4b", 0.5, 0.5, 0.5], ["F", "24e", 0.2761, 0, 0]], "relaxed_in": "r²SCAN", "starting_structure": "a guess, made by putting other elements into another crystal's structure, with its cell estimated from like compounds, by learned potentials and a fit to DFT's volumes"}, "values": {"mean_charges_e": {"Fr": 0.94, "Ag": 0.8, "Sc": 2.22, "F": -0.82}, "mean_basin_volumes_Å3": {"Fr": 35.2, "Ag": 19.5, "Sc": 8.1, "F": 14.7}}, "ground_state": {"method": "r²SCAN", "program": "our DFT code", "energy_above_hull_meV_per_atom": 0, "magnetic_order": "none"}, "run_times": {"this_property": ["Our DFT code, r²SCAN single point with Bader charges (10 atoms, 6×6×6 k-mesh): 12 s on 4 vCPUs (Intel Xeon)."]}}